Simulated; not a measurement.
{"material": "P4/nmm SrHBr(001) on P6₃/m Si₃N₄(10-10)", "family": "junctions of semiconductors and insulators", "design": {"substrate": "Si3N4", "film": "SrHBr", "fit": 1}, "method": "One abrupt interface between two stoichiometric slabs in vacuum, at 0 K, with the film strained to the substrate. Indices are on the axes of each space group's standard setting. Each crystal was relaxed beforehand in r²SCAN+rVV10 in VASP. The learned potential PET-MAD ranked its faces and endings, and with D3 chose the arrangement, and but for magnetic metals and some other magnets set the film's thinning and inner displacements and each slab's far face, which DFT holds as they are. r²SCAN+rVV10 in our DFT code (PAW, 480 eV, dipole correction) relaxed up to 6 Å on each side of the interface, and the same atoms of each slab alone, for up to three pairs of endings. The values are those of the pair with the highest work of separation less the cost of its two cuts, which is the potential's less what the bare slabs gain in DFT. Band edges are those of the unstrained bulk crystals in HSE06, plus any spin–orbit shift from r²SCAN in VASP, lined up by the atoms' potentials in each slab's middle, and followed to the interface along any field there.", "check_against_measurements": {"summary": "The valence offsets were compared with published measurements on 103 pairs, whatever face was measured, and the conduction offsets on 40, many of them derived from measured gaps. They were 0.91 and 0.93 eV off (root mean square). Half of the valence offsets were within 0.38 eV, but 19 missed by over 1 eV, and the worst by 3.9 eV. Sorted afterwards, those with a face that is said to be made neutral by a partly filled plane, or with a warning of a field, did no better than predicting no change, and those with a gap of over 6 eV were about 1.2 eV off. The work and the dipole are unchecked. About a fifth of the library was added after this comparison: most of its magnets, ordered alloys and semimetals, every crystal of over 24 atoms, and those with Pr, Nd or a noble gas.", "properties": {"valence offset": {"bar": "missed, with a mean error in a change of 0.92 eV, against a bar of 0.35 and 1.76 for predicting no change", "least_change_taken_as_resolved": "0.95 eV"}, "conduction offset": {"bar": "missed, with a mean error in a change of 0.70 eV, against a bar of 0.35 and 1.42 for predicting no change", "least_change_taken_as_resolved": "0.95 eV"}}}, "warnings": ["Nothing tests how far the two crystals would react in time, or whether this interface could be grown. Other faces, endings or oxygen contents can give very different values."], "caution": "Some of these results are doubtful; see the notes after them.", "substrate": {"formula": "Si3N4", "space_group": "P6_3/m", "lattice_lengths_A": [7.597, 7.597, 2.903], "face": "(10-10)", "cells_in_the_ending": 1, "outer_planes_before_relaxing": "Si, N₃ at 0.6 Å, Si at 1.1 Å, Si at 1.5 Å", "on_the_relaxed_bare_face": "each element's outermost atom lies at a depth of 0.0 Å for N and 0.1 Å for Si", "hse06_gap_eV": 5.79, "r2scan_rvv10_gap_without_spin_orbit_coupling_eV": 4.97, "spin_orbit_coupling_included": false, "bare_ionisation_energy_eV": 7.54, "bare_electron_affinity_eV": 1.75}, "film": {"formula": "SrHBr", "space_group": "P4/nmm", "lattice_lengths_A": [4.213, 4.213, 7.243], "face": "(001)", "cells_in_the_ending": 1, "outer_planes_before_relaxing": "Br, Sr at 1.2 Å, H₂ at 2.5 Å", "on_the_relaxed_bare_face": "each element's outermost atom lies at a depth of 0.0 Å for Br, 1.3 Å for Sr and 2.6 Å for H", "note": "The lattice lengths are the unstrained crystal's, and the bare levels the strained film's.", "hse06_gap_eV": 4.78, "r2scan_rvv10_gap_without_spin_orbit_coupling_eV": 4.16, "spin_orbit_coupling_included": true, "bare_ionisation_energy_eV": 6.96, "bare_electron_affinity_eV": 2.19}, "fit": "5 cells of SrHBr(001) on 4 of Si₃N₄(10-10), with [110] along [0001], in 88.2 Å² and 258 atoms; the film is strained by +2.0% and −2.6% in the plane and +0.7% along its normal", "values": {"valence_offset_eV": -0.72, "conduction_offset_eV": -1.74, "work_of_separation_J_per_m2": 0.43, "shortest_distance_across_A": 2.5, "interface_dipole_eV": -1.3, "alignment": "staggered (type II), with the lower conduction edge in SrHBr and the higher valence edge in Si₃N₄"}, "standard_errors": {}, "definitions": {"valence_offset_eV": "The film's valence edge less the substrate's.", "conduction_offset_eV": "The film's conduction edge less the substrate's.", "work_of_separation_J_per_m2": "The energy to part the interface into two relaxed slabs, with the film still strained.", "shortest_distance_across_A": "The shortest distance between an atom of the substrate and one of the film.", "interface_dipole_eV": "How far joining raises the film's levels against the substrate's, from where a common vacuum level puts them."}, "search": ["the learned potential PET-MAD, with D3's dispersion, relaxed 32 placings, and has a work of separation of 0.45 J/m² for this one", "Si₃N₄ ends, before relaxing and in one cell of its face, in Si, N₃ at 0.6 Å, Si at 1.1 Å, Si at 1.5 Å", "SrHBr ends, before relaxing and in one cell of its face, in Br, Sr at 1.2 Å, H₂ at 2.5 Å"], "other_endings": [], "bonding": "shortest distance across 2.50 Å (Br–Si, the film's atom first); contacts within 1.17 times their covalent radii and 0.7 Å of both atoms' shortest: Br–Si 2.3 per nm² at 2.50 Å", "structure": {"cell_A": [[-5.805, 0.0, 0.0], [-2.903, -15.194, 0.0], [0.0, 0.0, 53.76]], "symbols": "Si N N N Si Si N N Si Si N N N Si Si N N N Si Si N N Si Si N N N Si Si N N N Si Si N N Si Si N N N Si Si N N N Si Si N N Si Si N N N Si Si N N N Si Si N N Si Si N N N Si Si N N N Si Si N N Si Si N N N Si Si N N N Si Si N N Si Si N N N Si Si N N N Si Si N N Si Si N N N Si Si N N N Si Si N N Si Si N N N Si Si N N N Si Si N N Si Si N N N Si Si N N N Si Si N N Si Si N N N Si Si N N N Si Si N N Si Si N N N Si Br Sr H H Sr Br Br Sr H H Sr Br Br Sr H H Sr Br Br Sr H H Sr Br Br Sr H H Sr Br Br Sr H H Sr Br Br Sr H H Sr Br Br Sr H H Sr Br Br Sr H H Sr Br Br Sr H H Sr Br Br Sr H H Sr Br Br Sr H H Sr Br Br Sr H H Sr Br Br Sr H H Sr Br Br Sr H H Sr Br", "substrate_atoms": 168, "positions_from_the_learned_potential_A": [[-5.08, -0.23, 7.06], [-3.63, -3.8, 6.88], [-3.63, -1.03, 7.0], [-5.08, -6.21, 7.18], [-3.63, -5.27, 7.59], [-3.63, -2.59, 7.96], [-5.08, -2.32, 8.91], [-3.63, -5.25, 9.35], [-5.08, -5.19, 10.29], [-5.08, -2.2, 10.65], [-3.63, -1.36, 11.09], [-5.08, -6.58, 11.31], [-5.08, -3.79, 11.31], [-3.63, -7.38, 11.8], [-5.08, -4.01, 13.03], [-3.63, -0.0, 13.51], [-3.63, -4.82, 13.53], [-5.08, -2.43, 13.73], [-3.63, -1.59, 14.18], [-3.63, -6.22, 14.56], [-5.08, -6.19, 15.51], [-3.63, -1.41, 15.91], [-5.08, -1.38, 16.86], [-5.08, -6.0, 17.23], [-3.63, -5.17, 17.68], [-5.08, -2.78, 17.88], [-5.08, -7.6, 17.9], [-3.63, -3.58, 18.38], [-5.08, -0.22, 19.61], [-3.63, -3.84, 20.11], [-3.63, -1.02, 20.07], [-5.09, -6.25, 20.38], [-3.63, -5.43, 20.8], [-3.63, -2.41, 21.08], [-5.07, -2.36, 22.0], [-3.63, -5.4, 22.61], [-5.14, -4.84, 23.53], [-5.07, -2.11, 23.72], [-3.63, -1.09, 23.98], [-5.1, -6.37, 24.44], [-5.07, -3.55, 24.51], [-3.63, -6.99, 23.86], [-2.18, -0.23, 7.06], [-6.53, -3.8, 6.88], [-0.73, -1.03, 7.0], [-2.18, -6.21, 7.18], [-6.53, -5.27, 7.59], [-0.73, -2.59, 7.96], [-2.18, -2.32, 8.91], [-6.53, -5.25, 9.35], [-2.18, -5.19, 10.29], [-2.18, -2.2, 10.65], [-0.73, -1.36, 11.09], [-2.18, -6.58, 11.31], [-2.18, -3.79, 11.31], [-6.53, -7.38, 11.8], [-2.18, -4.01, 13.03], [-0.73, -0.0, 13.51], [-6.53, -4.82, 13.53], [-2.18, -2.43, 13.73], [-0.73, -1.59, 14.18], [-6.53, -6.22, 14.56], [-2.18, -6.19, 15.51], [-0.73, -1.41, 15.91], [-2.18, -1.38, 16.86], [-2.18, -6.0, 17.23], [-6.53, -5.17, 17.68], [-2.18, -2.78, 17.88], [-2.18, -7.6, 17.9], [-0.73, -3.58, 18.38], [-2.18, -0.22, 19.61], [-6.53, -3.81, 20.07], [-0.73, -1.02, 20.08], [-2.17, -6.25, 20.38], [-6.53, -5.37, 20.8], [-0.72, -2.42, 21.09], [-2.18, -2.36, 22.0], [-6.53, -5.06, 22.49], [-2.11, -4.84, 23.53], [-2.19, -2.11, 23.72], [-0.72, -1.19, 24.04], [-2.16, -6.37, 24.44], [-2.19, -3.55, 24.51], [-6.53, -7.2, 24.66], [-5.08, -7.83, 7.06], [-3.63, -11.4, 6.88], [-3.63, -8.63, 7.0], [-5.08, -13.8, 7.18], [-3.63, -12.86, 7.59], [-3.63, -10.19, 7.96], [-5.08, -9.92, 8.91], [-3.63, -12.85, 9.35], [-5.08, -12.78, 10.29], [-5.08, -9.79, 10.65], [-3.63, -8.96, 11.09], [-5.08, -14.18, 11.31], [-5.08, -11.39, 11.31], [-3.63, -14.98, 11.8], [-5.08, -11.61, 13.03], [-3.63, -7.6, 13.51], [-3.63, -12.42, 13.53], [-5.08, -10.03, 13.73], [-3.63, -9.19, 14.18], [-3.63, -13.82, 14.56], [-5.08, -13.79, 15.51], [-3.63, -9.0, 15.91], [-5.08, -8.97, 16.86], [-5.08, -13.6, 17.23], [-3.63, -12.77, 17.68], [-5.08, -10.37, 17.88], [-5.08, -15.19, 17.9], [-3.63, -11.18, 18.38], [-5.08, -7.81, 19.61], [-3.63, -11.4, 20.09], [-3.63, -8.61, 20.1], [-5.07, -13.85, 20.39], [-3.63, -12.97, 20.81], [-3.63, -10.01, 21.12], [-5.1, -9.93, 22.03], [-3.63, -12.68, 22.51], [-5.0, -12.46, 23.57], [-5.07, -9.7, 23.77], [-3.63, -8.68, 23.95], [-5.05, -13.98, 24.51], [-5.08, -11.15, 24.54], [-3.63, -14.86, 24.65], [-2.18, -7.83, 7.06], [-6.53, -11.4, 6.88], [-6.53, -8.63, 7.0], [-7.98, -13.8, 7.18], [-6.53, -12.86, 7.59], [-6.53, -10.19, 7.96], [-2.18, -9.92, 8.91], [-6.53, -12.85, 9.35], [-7.98, -12.78, 10.29], [-2.18, -9.79, 10.65], [-6.53, -8.96, 11.09], [-7.98, -14.18, 11.31], [-2.18, -11.39, 11.31], [-6.53, -14.98, 11.8], [-7.98, -11.61, 13.03], [-6.53, -7.6, 13.51], [-6.53, -12.42, 13.53], [-2.18, -10.03, 13.73], [-6.53, -9.19, 14.18], [-6.53, -13.82, 14.56], [-7.98, -13.79, 15.51], [-6.53, -9.0, 15.91], [-2.18, -8.97, 16.86], [-7.98, -13.6, 17.23], [-6.53, -12.77, 17.68], [-2.18, -10.37, 17.88], [-7.98, -15.19, 17.9], [-6.53, -11.18, 18.38], [-2.18, -7.81, 19.61], [-6.53, -11.44, 20.13], [-6.53, -8.63, 20.06], [-7.99, -13.85, 20.39], [-6.53, -13.03, 20.83], [-6.53, -10.0, 21.09], [-2.16, -9.93, 22.03], [-6.53, -13.03, 22.66], [-8.06, -12.46, 23.57], [-2.19, -9.71, 23.77], [-6.53, -8.78, 24.19], [-8.01, -13.98, 24.51], [-2.19, -11.15, 24.54], [-6.53, -14.59, 23.92], [-3.63, -0.51, 46.88], [-6.53, -12.67, 45.59], [-5.08, -14.19, 44.24], [-7.99, -14.19, 44.24], [-3.63, -0.52, 42.89], [-6.53, -12.67, 41.7], [-3.63, -0.52, 39.5], [-6.53, -12.67, 38.32], [-5.08, -14.19, 36.95], [-7.98, -14.2, 36.95], [-3.63, -0.52, 35.58], [-6.53, -12.67, 34.4], [-3.63, -0.52, 32.2], [-6.53, -12.69, 31.01], [-5.05, -14.21, 29.7], [-8.02, -14.21, 29.7], [-3.63, -0.46, 28.39], [-6.53, -12.69, 27.34], [-0.72, -3.55, 46.88], [-0.72, -0.52, 45.59], [-5.08, -2.03, 44.24], [-2.18, -2.04, 44.24], [-0.73, -3.56, 42.89], [-0.72, -0.52, 41.7], [-0.73, -3.56, 39.5], [-0.73, -0.52, 38.32], [-5.08, -2.04, 36.95], [-2.18, -2.04, 36.95], [-0.73, -3.56, 35.58], [-0.72, -0.52, 34.4], [-0.73, -3.56, 32.2], [-0.73, -0.53, 31.06], [-5.15, -1.98, 29.59], [-2.12, -1.98, 29.59], [-0.73, -3.55, 28.01], [-0.73, -0.31, 27.07], [-6.53, -9.63, 46.88], [-6.53, -6.59, 45.59], [-5.08, -8.11, 44.24], [-2.18, -8.12, 44.24], [-6.53, -9.63, 42.89], [-6.53, -6.6, 41.7], [-6.53, -9.63, 39.5], [-6.53, -6.59, 38.32], [-5.08, -8.11, 36.95], [-2.18, -8.12, 36.95], [-6.53, -9.64, 35.58], [-6.53, -6.6, 34.4], [-6.53, -9.63, 32.2], [-6.53, -6.57, 31.07], [-5.11, -8.1, 29.73], [-2.15, -8.1, 29.73], [-6.53, -9.73, 28.39], [-6.54, -6.85, 27.17], [-3.63, -6.59, 46.88], [-3.63, -3.55, 45.59], [-2.18, -5.07, 44.24], [-5.08, -5.08, 44.24], [-3.63, -6.59, 42.89], [-3.63, -3.56, 41.7], [-3.63, -6.59, 39.5], [-3.63, -3.56, 38.32], [-2.18, -5.07, 36.95], [-5.08, -5.08, 36.95], [-3.63, -6.6, 35.58], [-3.63, -3.56, 34.4], [-3.63, -6.59, 32.2], [-3.63, -3.54, 30.84], [-2.12, -5.11, 29.61], [-5.15, -5.11, 29.61], [-3.63, -6.63, 28.42], [-3.63, -3.54, 27.37], [-3.63, -12.67, 46.88], [-3.63, -9.63, 45.59], [-2.18, -11.15, 44.24], [-5.08, -11.16, 44.24], [-3.63, -12.67, 42.89], [-3.63, -9.63, 41.7], [-3.63, -12.67, 39.5], [-3.63, -9.63, 38.32], [-2.18, -11.15, 36.95], [-5.08, -11.16, 36.95], [-3.63, -12.67, 35.58], [-3.63, -9.63, 34.4], [-3.63, -12.67, 32.2], [-3.63, -9.62, 31.04], [-2.19, -11.15, 29.75], [-5.07, -11.15, 29.75], [-3.63, -12.55, 28.34], [-3.63, -9.56, 27.29]], "relaxed_positions_A": [[-5.08, -0.23, 7.06], [-3.63, -3.8, 6.88], [-3.63, -1.03, 7.0], [-5.08, -6.21, 7.18], [-3.63, -5.27, 7.59], [-3.63, -2.59, 7.96], [-5.08, -2.32, 8.91], [-3.63, -5.25, 9.35], [-5.08, -5.19, 10.29], [-5.08, -2.2, 10.65], [-3.63, -1.36, 11.09], [-5.08, -6.58, 11.31], [-5.08, -3.79, 11.31], [-3.63, -7.38, 11.8], [-5.08, -4.01, 13.03], [-3.63, 0.0, 13.51], [-3.63, -4.82, 13.53], [-5.08, -2.43, 13.73], [-3.63, -1.59, 14.18], [-3.63, -6.22, 14.56], [-5.08, -6.19, 15.51], [-3.63, -1.41, 15.91], [-5.08, -1.38, 16.86], [-5.08, -6.0, 17.23], [-3.63, -5.17, 17.68], [-5.08, -2.78, 17.88], [-5.08, -7.6, 17.9], [-3.63, -3.58, 18.38], [-5.08, -0.22, 19.61], [-3.63, -3.84, 20.11], [-3.63, -1.02, 20.07], [-5.09, -6.25, 20.37], [-3.63, -5.43, 20.81], [-3.63, -2.41, 21.09], [-5.08, -2.36, 22.0], [-3.63, -5.41, 22.62], [-5.14, -4.85, 23.54], [-5.07, -2.12, 23.73], [-3.63, -1.09, 23.98], [-5.1, -6.38, 24.46], [-5.06, -3.55, 24.51], [-3.63, -7.0, 23.89], [-2.18, -0.23, 7.06], [-6.53, -3.8, 6.88], [-0.73, -1.03, 7.0], [-2.18, -6.21, 7.18], [-6.53, -5.27, 7.59], [-0.73, -2.59, 7.96], [-2.18, -2.32, 8.91], [-6.53, -5.25, 9.35], [-2.18, -5.19, 10.29], [-2.18, -2.2, 10.65], [-0.73, -1.36, 11.09], [-2.18, -6.58, 11.31], [-2.18, -3.79, 11.31], [-6.53, -7.38, 11.8], [-2.18, -4.01, 13.03], [-0.73, 0.0, 13.51], [-6.53, -4.82, 13.53], [-2.18, -2.43, 13.73], [-0.73, -1.59, 14.18], [-6.53, -6.22, 14.56], [-2.18, -6.19, 15.51], [-0.73, -1.41, 15.91], [-2.18, -1.38, 16.86], [-2.18, -6.0, 17.23], [-6.53, -5.17, 17.68], [-2.18, -2.78, 17.88], [-2.18, -7.6, 17.9], [-0.73, -3.58, 18.38], [-2.18, -0.22, 19.61], [-6.53, -3.81, 20.07], [-0.73, -1.03, 20.07], [-2.17, -6.25, 20.37], [-6.53, -5.37, 20.81], [-0.73, -2.42, 21.09], [-2.18, -2.36, 22.0], [-6.53, -5.07, 22.5], [-2.12, -4.85, 23.54], [-2.19, -2.12, 23.73], [-0.73, -1.19, 24.04], [-2.16, -6.38, 24.46], [-2.19, -3.55, 24.51], [-6.53, -7.21, 24.72], [-5.08, -7.83, 7.06], [-3.63, -11.4, 6.88], [-3.63, -8.63, 7.0], [-5.08, -13.8, 7.18], [-3.63, -12.86, 7.59], [-3.63, -10.19, 7.96], [-5.08, -9.92, 8.91], [-3.63, -12.85, 9.35], [-5.08, -12.78, 10.29], [-5.08, -9.79, 10.65], [-3.63, -8.96, 11.09], [-5.08, -14.18, 11.31], [-5.08, -11.39, 11.31], [-3.63, -14.98, 11.8], [-5.08, -11.61, 13.03], [-3.63, -7.6, 13.51], [-3.63, -12.42, 13.53], [-5.08, -10.03, 13.73], [-3.63, -9.19, 14.18], [-3.63, -13.82, 14.56], [-5.08, -13.79, 15.51], [-3.63, -9.0, 15.91], [-5.08, -8.97, 16.86], [-5.08, -13.6, 17.23], [-3.63, -12.77, 17.68], [-5.08, -10.37, 17.88], [-5.08, -15.19, 17.9], [-3.63, -11.18, 18.38], [-5.08, -7.81, 19.61], [-3.63, -11.4, 20.09], [-3.63, -8.61, 20.09], [-5.07, -13.85, 20.39], [-3.63, -12.97, 20.82], [-3.63, -10.0, 21.12], [-5.1, -9.93, 22.04], [-3.63, -12.68, 22.52], [-5.01, -12.47, 23.58], [-5.08, -9.71, 23.78], [-3.63, -8.69, 23.97], [-5.05, -13.99, 24.52], [-5.07, -11.16, 24.53], [-3.63, -14.87, 24.69], [-2.18, -7.83, 7.06], [-6.53, -11.4, 6.88], [-6.53, -8.63, 7.0], [-7.98, -13.8, 7.18], [-6.53, -12.86, 7.59], [-6.53, -10.19, 7.96], [-2.18, -9.92, 8.91], [-6.53, -12.85, 9.35], [-7.98, -12.78, 10.29], [-2.18, -9.79, 10.65], [-6.53, -8.96, 11.09], [-7.98, -14.18, 11.31], [-2.18, -11.39, 11.31], [-6.53, -14.98, 11.8], [-7.98, -11.61, 13.03], [-6.53, -7.6, 13.51], [-6.53, -12.42, 13.53], [-2.18, -10.03, 13.73], [-6.53, -9.19, 14.18], [-6.53, -13.82, 14.56], [-7.98, -13.79, 15.51], [-6.53, -9.0, 15.91], [-2.18, -8.97, 16.86], [-7.98, -13.6, 17.23], [-6.53, -12.77, 17.68], [-2.18, -10.37, 17.88], [-7.98, -15.19, 17.9], [-6.53, -11.18, 18.38], [-2.18, -7.81, 19.61], [-6.53, -11.44, 20.13], [-6.53, -8.63, 20.06], [-7.99, -13.85, 20.39], [-6.53, -13.03, 20.83], [-6.53, -10.0, 21.1], [-2.16, -9.93, 22.03], [-6.53, -13.04, 22.67], [-8.05, -12.47, 23.58], [-2.18, -9.71, 23.78], [-6.53, -8.79, 24.21], [-8.02, -13.99, 24.52], [-2.19, -11.16, 24.53], [-6.53, -14.6, 23.95], [-3.63, -0.52, 46.94], [-6.53, -12.68, 45.65], [-5.08, -14.2, 44.31], [-7.99, -14.2, 44.31], [-3.63, -0.53, 42.95], [-6.53, -12.68, 41.76], [-3.63, -0.52, 39.56], [-6.53, -12.68, 38.39], [-5.08, -14.2, 37.02], [-7.98, -14.2, 37.02], [-3.63, -0.53, 35.65], [-6.53, -12.68, 34.47], [-3.63, -0.52, 32.27], [-6.53, -12.69, 31.09], [-5.03, -14.23, 29.78], [-8.03, -14.23, 29.78], [-3.63, -0.48, 28.5], [-6.53, -12.74, 27.39], [-0.72, -3.56, 46.94], [-0.72, -0.52, 45.65], [-5.08, -2.04, 44.31], [-2.18, -2.05, 44.31], [-0.73, -3.56, 42.95], [-0.72, -0.53, 41.76], [-0.73, -3.56, 39.56], [-0.73, -0.53, 38.39], [-5.08, -2.04, 37.02], [-2.18, -2.05, 37.02], [-0.73, -3.57, 35.65], [-0.72, -0.53, 34.47], [-0.73, -3.56, 32.27], [-0.73, -0.52, 31.17], [-5.16, -1.98, 29.7], [-2.1, -1.98, 29.7], [-0.73, -3.58, 28.23], [-0.73, -0.34, 27.11], [-6.53, -9.64, 46.94], [-6.53, -6.6, 45.65], [-5.08, -8.12, 44.31], [-2.18, -8.12, 44.31], [-6.53, -9.64, 42.95], [-6.53, -6.6, 41.76], [-6.53, -9.64, 39.56], [-6.53, -6.6, 38.39], [-5.08, -8.12, 37.02], [-2.18, -8.13, 37.02], [-6.53, -9.64, 35.65], [-6.53, -6.6, 34.47], [-6.53, -9.64, 32.27], [-6.53, -6.61, 31.18], [-5.12, -8.11, 29.79], [-2.14, -8.11, 29.79], [-6.53, -9.75, 28.43], [-6.53, -6.87, 27.19], [-3.63, -6.6, 46.94], [-3.63, -3.56, 45.65], [-2.17, -5.08, 44.31], [-5.08, -5.09, 44.31], [-3.63, -6.6, 42.95], [-3.63, -3.57, 41.76], [-3.63, -6.6, 39.56], [-3.63, -3.56, 38.39], [-2.18, -5.08, 37.02], [-5.08, -5.09, 37.02], [-3.63, -6.6, 35.65], [-3.63, -3.57, 34.47], [-3.63, -6.6, 32.27], [-3.63, -3.56, 30.96], [-2.1, -5.14, 29.71], [-5.16, -5.14, 29.71], [-3.63, -6.65, 28.5], [-3.63, -3.56, 27.44], [-3.63, -12.68, 46.94], [-3.63, -9.64, 45.65], [-2.17, -11.16, 44.31], [-5.08, -11.16, 44.31], [-3.63, -12.68, 42.95], [-3.63, -9.64, 41.76], [-3.63, -12.68, 39.56], [-3.63, -9.64, 38.39], [-2.18, -11.16, 37.02], [-5.08, -11.16, 37.02], [-3.63, -12.68, 35.65], [-3.63, -9.64, 34.47], [-3.63, -12.68, 32.27], [-3.63, -9.63, 31.11], [-2.19, -11.16, 29.81], [-5.07, -11.16, 29.81], [-3.63, -12.58, 28.41], [-3.63, -9.54, 27.32]], "largest_force_eV_per_A": 0.047}, "notes_on_the_results": {"warnings": ["Alone, the slab of Si₃N₄ has states deep in its gap, as a face that isn't fully reconstructed does. Its bare levels, the dipole and the work may therefore be far from a real surface's, and so may the line-up where the crystals hardly bond."]}, "run_times": ["structure search with the learned potential PET-MAD and D3 (258 atoms): 772 s on 16 vCPUs (AMD EPYC).", "r²SCAN+rVV10 potentials and edges of a bulk crystal in our DFT code, 2 runs (6 to 14 atoms): 4 to 7 s each on 16 vCPUs (AMD EPYC).", "HSE06 band edges of a bulk crystal in our DFT code, 2 runs (6 to 14 atoms): 7 to 12 s each on 16 vCPUs (AMD EPYC).", "r²SCAN+rVV10 relaxation of a slab in our DFT code, 3 runs (90 to 258 atoms): 117 to 1,104 s each on 16 vCPUs (Intel Xeon).", "r²SCAN+rVV10 single point of a slab in our DFT code, 3 runs (90 to 258 atoms): 39 to 410 s each on 16 vCPUs (AMD EPYC, Intel Xeon)."]}